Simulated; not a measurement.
{"material": "C2/m NbTe₂(20-1) on P-3m1 CaZn₂As₂(0001)", "family": "metals on semiconductors and insulators", "design": {"substrate": "CaZn2As2", "film": "NbTe2", "fit": 1}, "method": "One abrupt interface between two stoichiometric slabs in vacuum, at 0 K, with the film strained to the substrate. Indices are on the axes of each space group's standard setting. Each crystal was relaxed beforehand in r²SCAN+rVV10 in VASP. The learned potential PET-MAD ranked its faces and endings, and with D3 chose the arrangement, and but for magnetic metals and some other magnets set the film's thinning and inner displacements and each slab's far face, which DFT holds as they are. r²SCAN+rVV10 in our DFT code (PAW, 480 eV, dipole correction) relaxed up to 6 Å on each side of the interface, and the same atoms of each slab alone, for up to three pairs of endings. The values are those of the pair with the highest work of separation less the cost of its two cuts, which is the potential's less what the bare slabs gain in DFT. Band edges are those of the unstrained bulk crystals in HSE06, plus any spin–orbit shift from r²SCAN in VASP, lined up by the atoms' potentials in each slab's middle, and followed to the interface along any field there.", "check_against_measurements": {"summary": "The barriers were compared with published measurements on 249 pairs, whatever face was measured and with a pair's two barriers related by its measured gap, and were 0.45 eV off for electrons and 0.53 for holes (root mean square), with the largest misses on wide gaps. Their differences between two substrates under one metal beat predicting none, though for electrons only narrowly without the gaps of over 5 eV, but those between two metals on one substrate didn't: they were 0.44 eV off against 0.38, though 70% of those measured at 0.2 eV or more had the right sign. The works were compared with those of 62 pairs, mostly from liquid drops on ceramics or glass and then raised by 28% (the median by which the solid metals' calculated surface energies exceed their liquids' measured surface tensions), and were 0.76 J/m² too high on average, most of all on nitrides, SiC and diamond, and their differences were worse than predicting none (1.04 against 0.54 J/m²). The dipole is unchecked. Where two metals' barriers were calculated to differ by 0.65 eV or more, the measured difference was typically a third of that, so a ranking of metals is the calculation's, and may not hold in real contacts. The 25 electron barriers that were calculated at 0.6 eV or less, with 1.5 eV or more for holes, were 0.5 eV too low on average. About a fifth of the library was added after this comparison: most of its magnets, ordered alloys and semimetals, every crystal of over 24 atoms, and those with Pr, Nd or a noble gas. Eleven electron barriers with those metals, seven of them Cr's, were then 0.77 eV off, or 0.43 without Cr on BN, which was 2.2 eV too low. Three more were stopped unfinished.", "properties": {"electron barrier": {"bar": "missed, with an error in a change of substrate of 0.63 eV, against a bar of 0.40 and 1.31 for predicting no change", "least_change_taken_as_resolved": "0.65 eV"}, "hole barrier": {"bar": "missed, with an error in a change of substrate of 0.80 eV, against a bar of 0.40 and 1.71 for predicting no change", "least_change_taken_as_resolved": "0.8 eV"}}, "failed": {"a barrier's change between two metals on one substrate": "an error of 0.44 eV, against a bar of 0.40 and 0.38 for predicting no change", "work of separation": "an error in a change of 1.04 J/m², against a bar of 0.45 and 0.54 for predicting no change"}}, "known_limit": "Against measurements of liquid metals on crystals with a gap, this method's works of separation did worse than predicting no change. They are those of ideal, clean faces, and can be many times the measured ones, above all on diamond, SiC and nitrides.", "warnings": ["Nothing tests how far the two crystals would react in time, or whether this interface could be grown. Other faces, endings or oxygen contents can give very different values."], "caution": "Some of these results are doubtful; see the notes after them.", "substrate": {"formula": "CaZn2As2", "space_group": "P-3m1", "lattice_lengths_A": [4.134, 4.134, 6.963], "face": "(0001)", "cells_in_the_ending": 1, "outer_planes_before_relaxing": "Zn, As at 0.8 Å, Ca at 2.6 Å", "on_the_relaxed_bare_face": "each element's outermost atom lies at a depth of 0.0 Å for Zn, 0.4 Å for As and 2.3 Å for Ca", "hse06_gap_eV": 1.21, "r2scan_rvv10_gap_without_spin_orbit_coupling_eV": 0.89, "spin_orbit_coupling_included": true, "bare_ionisation_energy_eV": 4.57, "bare_electron_affinity_eV": 3.36}, "film": {"formula": "NbTe2", "space_group": "C2/m", "lattice_lengths_A": [14.805, 3.678, 9.427], "face": "(20-1)", "cells_in_the_ending": 1, "outer_planes_before_relaxing": "Te₂, Te at 0.6 Å, Nb₃ at 2.0 Å", "on_the_relaxed_bare_face": "each element's outermost atom lies at a depth of 0.0 Å for Te and 1.9 Å for Nb", "note": "The lattice lengths are the unstrained crystal's, and the bare levels the strained film's.", "bare_work_function_eV": 5.07}, "fit": "3 cells of NbTe₂(20-1) on 7 of CaZn₂As₂(0001), with [1-32] along [5-4-10], in 103.6 Å² and 194 atoms; the film is strained by −0.9% and −2.7% in the plane and +1.5% along its normal", "values": {"electron_barrier_eV": 1.3, "hole_barrier_eV": -0.09, "work_of_separation_J_per_m2": 0.43, "shortest_distance_across_A": 2.77, "interface_dipole_eV": 0.41}, "standard_errors": {"electron_barrier_eV": 0.2, "hole_barrier_eV": 0.2, "interface_dipole_eV": 0.2}, "definitions": {"electron_barrier_eV": "The substrate's conduction edge less the Fermi level.", "hole_barrier_eV": "The Fermi level less the substrate's valence edge.", "work_of_separation_J_per_m2": "The energy to part the interface into two relaxed slabs, with the film still strained.", "shortest_distance_across_A": "The shortest distance between an atom of the substrate and one of the film.", "interface_dipole_eV": "How far joining raises the film's levels against the substrate's, from where a common vacuum level puts them.", "standard_errors": "Rough allowances for tied endings, a field in a slab, charge in r²SCAN's bands or a semimetal's gap on the k-mesh. They aren't statistical, and leave out the method's own error."}, "search": ["the learned potential PET-MAD, with D3's dispersion, relaxed 32 placings, and has a work of separation of 0.59 J/m² for this one", "CaZn₂As₂ ends, before relaxing and in one cell of its face, in Zn, As at 0.8 Å, Ca at 2.6 Å", "NbTe₂ ends, before relaxing and in one cell of its face, in Te₂, Te at 0.6 Å, Nb₃ at 2.0 Å"], "other_endings": [], "bonding": "shortest distance across 2.77 Å (Te–Zn, the film's atom first); contacts within 1.17 times their covalent radii and 0.7 Å of both atoms' shortest: Te–Zn 3.9 per nm² at 2.77–3.02 Å", "structure": {"cell_A": [[-2.067, 10.739, 0.0], [-8.267, -7.16, 0.0], [0.0, 0.0, 53.76]], "symbols": "Zn As Ca As Zn Zn As Ca As Zn Zn As Ca As Zn Zn As Ca As Zn Zn As Ca As Zn Zn As Ca As Zn Zn As Ca As Zn Zn As Ca As Zn Zn As Ca As Zn Zn As Ca As Zn Zn As Ca As Zn Zn As Ca As Zn Zn As Ca As Zn Zn As Ca As Zn Zn As Ca As Zn Zn As Ca As Zn Zn As Ca As Zn Zn As Ca As Zn Zn As Ca As Zn Zn As Ca As Zn Zn As Ca As Zn Zn As Ca As Zn Zn As Ca As Zn Zn As Ca As Zn Zn As Ca As Zn Zn As Ca As Zn Zn As Ca As Zn Zn As Ca As Zn Te Te Te Nb Nb Nb Te Te Te Te Te Te Nb Nb Nb Te Te Te Te Te Te Nb Nb Nb Te Te Te Te Te Te Nb Nb Nb Te Te Te Te Te Te Nb Nb Nb Te Te Te Te Te Te Nb Nb Nb Te Te Te", "substrate_atoms": 140, "positions_from_the_learned_potential_A": [[-4.13, -2.39, 7.33], [-6.2, -1.19, 7.7], [-6.2, -3.57, 9.64], [-4.13, -2.39, 11.45], [-6.2, -1.19, 12.21], [-4.13, -2.39, 14.03], [-6.2, -1.19, 14.8], [-6.2, -3.58, 16.6], [-4.13, -2.39, 18.4], [-6.2, -1.19, 19.18], [-4.13, -2.39, 20.99], [-6.2, -1.19, 21.76], [-6.2, -3.58, 23.56], [-4.13, -2.39, 25.37], [-6.2, -1.19, 26.14], [-4.13, -2.39, 27.95], [-6.19, -1.19, 28.7], [-6.19, -3.56, 30.54], [-4.11, -2.38, 32.35], [-6.14, -1.17, 32.96], [-6.2, 1.19, 7.33], [-8.27, 2.39, 7.7], [-8.26, 0.0, 9.64], [-6.2, 1.19, 11.45], [-8.27, 2.39, 12.21], [-6.2, 1.19, 14.03], [-8.27, 2.39, 14.8], [-8.27, 0.0, 16.6], [-6.2, 1.19, 18.4], [-8.27, 2.39, 19.18], [-6.2, 1.19, 20.99], [-8.27, 2.39, 21.76], [-8.27, 0.0, 23.56], [-6.2, 1.19, 25.37], [-8.27, 2.39, 26.14], [-6.2, 1.19, 27.95], [-8.28, 2.39, 28.7], [-8.26, -0.02, 30.51], [-6.23, 1.19, 32.33], [-8.3, 2.41, 32.88], [-2.07, 1.19, 7.33], [-4.14, 2.39, 7.7], [-4.13, 0.0, 9.64], [-2.07, 1.19, 11.45], [-4.13, 2.39, 12.21], [-2.07, 1.19, 14.03], [-4.13, 2.39, 14.8], [-4.13, 0.0, 16.6], [-2.07, 1.19, 18.4], [-4.13, 2.39, 19.18], [-2.07, 1.19, 20.99], [-4.13, 2.39, 21.76], [-4.13, 0.0, 23.56], [-2.07, 1.19, 25.37], [-4.13, 2.39, 26.14], [-2.07, 1.19, 27.95], [-4.13, 2.38, 28.71], [-4.12, 0.02, 30.57], [-2.07, 1.2, 32.59], [-4.2, 2.4, 32.96], [-4.13, 4.77, 7.33], [-6.2, 5.97, 7.7], [-6.2, 3.58, 9.64], [-4.13, 4.77, 11.45], [-6.2, 5.97, 12.21], [-4.13, 4.77, 14.03], [-6.2, 5.97, 14.8], [-6.2, 3.58, 16.6], [-4.13, 4.77, 18.4], [-6.2, 5.97, 19.18], [-4.13, 4.77, 20.99], [-6.2, 5.97, 21.76], [-6.2, 3.58, 23.56], [-4.13, 4.77, 25.37], [-6.2, 5.97, 26.14], [-4.13, 4.77, 27.95], [-6.2, 5.97, 28.69], [-6.22, 3.58, 30.51], [-4.16, 4.76, 32.26], [-6.19, 5.97, 32.93], [-8.27, 4.77, 7.33], [-8.27, -4.77, 7.7], [-8.26, -7.15, 9.64], [-8.27, 4.77, 11.45], [-8.27, -4.77, 12.21], [-8.27, 4.77, 14.03], [-8.27, -4.77, 14.8], [0.0, 0.0, 16.6], [-8.27, 4.77, 18.4], [-8.27, -4.77, 19.18], [-8.27, 4.77, 20.99], [-8.27, -4.77, 21.76], [0.0, 0.0, 23.56], [-8.27, 4.77, 25.37], [-8.27, -4.77, 26.14], [-8.27, 4.77, 27.95], [-8.27, -4.77, 28.71], [-0.02, 0.01, 30.57], [-8.28, 4.81, 32.34], [-8.25, -4.73, 32.95], [-8.27, -2.39, 7.33], [-2.07, 5.97, 7.7], [-2.06, 3.58, 9.64], [-8.27, -2.39, 11.45], [-2.07, 5.97, 12.21], [-8.27, -2.39, 14.03], [-2.07, 5.97, 14.8], [-2.07, 3.58, 16.6], [-8.27, -2.39, 18.4], [-2.07, 5.97, 19.18], [-8.27, -2.39, 20.99], [-2.07, 5.97, 21.76], [-2.07, 3.58, 23.56], [-8.27, -2.39, 25.37], [-2.07, 5.97, 26.14], [-8.27, -2.39, 27.95], [-2.07, 5.96, 28.7], [-2.06, 3.57, 30.57], [-8.24, -2.36, 32.41], [-2.09, 5.93, 32.92], [-2.07, 8.35, 7.33], [-2.07, -1.19, 7.7], [-4.13, 7.16, 9.64], [-2.07, 8.35, 11.45], [-2.07, -1.19, 12.21], [-2.07, 8.35, 14.03], [-2.07, -1.19, 14.8], [-4.13, 7.16, 16.6], [-2.07, 8.35, 18.4], [-2.07, -1.19, 19.18], [-2.07, 8.35, 20.99], [-2.07, -1.19, 21.76], [-4.13, 7.16, 23.56], [-2.07, 8.35, 25.37], [-2.07, -1.19, 26.14], [-2.07, 8.35, 27.95], [-2.07, -1.19, 28.71], [-4.14, 7.16, 30.52], [-2.05, 8.32, 32.28], [-2.03, -1.24, 32.98], [-4.77, 4.61, 46.43], [-1.41, 3.51, 46.38], [-0.66, -0.14, 45.92], [-3.81, 6.28, 44.49], [-3.42, 3.05, 44.43], [-8.55, -4.95, 44.35], [-8.94, 3.86, 42.96], [-2.66, 4.96, 42.48], [-2.08, 1.5, 42.42], [-0.65, -0.24, 39.56], [-4.79, 4.69, 39.59], [-1.24, 3.39, 39.15], [-7.82, -5.67, 37.71], [-6.69, 4.28, 37.6], [-3.56, 3.45, 37.6], [-2.0, 1.42, 36.31], [-8.79, 3.63, 35.77], [-2.66, 5.09, 35.64], [-7.52, 2.23, 46.43], [-4.16, 1.12, 46.38], [-3.41, -2.52, 45.92], [-6.56, 3.9, 44.49], [-6.18, 0.66, 44.43], [-3.04, -0.18, 44.35], [-3.43, 8.63, 42.96], [-5.42, 2.57, 42.48], [-4.84, -0.88, 42.42], [-3.39, -2.66, 39.65], [-7.64, 2.31, 39.48], [-4.1, 1.06, 39.08], [-2.59, -0.97, 37.72], [-9.74, 1.69, 37.62], [-6.5, 0.89, 37.57], [-4.86, -0.97, 36.03], [-3.43, 8.59, 35.67], [-5.36, 2.6, 35.72], [-2.01, 7.0, 46.43], [-6.92, -1.26, 46.38], [-6.17, -4.91, 45.92], [-9.32, 1.51, 44.49], [-8.93, -1.72, 44.43], [-5.79, -2.57, 44.35], [-6.18, 6.24, 42.96], [-8.17, 0.18, 42.48], [-7.59, -3.27, 42.42], [-6.04, -5.01, 39.64], [-2.12, 7.02, 39.59], [-6.82, -1.38, 39.16], [-5.19, -3.27, 37.66], [-4.09, 6.6, 37.58], [-9.16, -1.43, 37.61], [-7.55, -3.4, 36.09], [-6.1, 6.14, 35.66], [-8.27, 0.23, 35.62]], "relaxed_positions_A": [[-4.13, -2.39, 7.33], [-6.2, -1.19, 7.7], [-6.2, -3.57, 9.64], [-4.13, -2.39, 11.45], [-6.2, -1.19, 12.21], [-4.13, -2.39, 14.03], [-6.2, -1.19, 14.8], [-6.2, -3.58, 16.6], [-4.13, -2.39, 18.4], [-6.2, -1.19, 19.18], [-4.13, -2.39, 20.99], [-6.2, -1.19, 21.76], [-6.2, -3.58, 23.56], [-4.13, -2.39, 25.37], [-6.2, -1.19, 26.14], [-4.13, -2.39, 27.95], [-6.19, -1.19, 28.7], [-6.19, -3.56, 30.54], [-4.12, -2.37, 32.37], [-6.16, -1.18, 32.96], [-6.2, 1.19, 7.33], [-8.27, 2.39, 7.7], [-8.26, 0.0, 9.64], [-6.2, 1.19, 11.45], [-8.27, 2.39, 12.21], [-6.2, 1.19, 14.03], [-8.27, 2.39, 14.8], [-8.27, 0.0, 16.6], [-6.2, 1.19, 18.4], [-8.27, 2.39, 19.18], [-6.2, 1.19, 20.99], [-8.27, 2.39, 21.76], [-8.27, 0.0, 23.56], [-6.2, 1.19, 25.37], [-8.27, 2.39, 26.14], [-6.2, 1.19, 27.95], [-8.27, 2.39, 28.7], [-8.26, -0.01, 30.5], [-6.23, 1.18, 32.35], [-8.29, 2.41, 32.92], [-2.07, 1.19, 7.33], [-4.14, 2.39, 7.7], [-4.13, 0.0, 9.64], [-2.07, 1.19, 11.45], [-4.13, 2.39, 12.21], [-2.07, 1.19, 14.03], [-4.13, 2.39, 14.8], [-4.13, 0.0, 16.6], [-2.07, 1.19, 18.4], [-4.13, 2.39, 19.18], [-2.07, 1.19, 20.99], [-4.13, 2.39, 21.76], [-4.13, 0.0, 23.56], [-2.07, 1.19, 25.37], [-4.13, 2.39, 26.14], [-2.07, 1.19, 27.95], [-4.13, 2.39, 28.71], [-4.13, 0.01, 30.55], [-2.07, 1.2, 32.61], [-4.19, 2.4, 32.94], [-4.13, 4.77, 7.33], [-6.2, 5.97, 7.7], [-6.2, 3.58, 9.64], [-4.13, 4.77, 11.45], [-6.2, 5.97, 12.21], [-4.13, 4.77, 14.03], [-6.2, 5.97, 14.8], [-6.2, 3.58, 16.6], [-4.13, 4.77, 18.4], [-6.2, 5.97, 19.18], [-4.13, 4.77, 20.99], [-6.2, 5.97, 21.76], [-6.2, 3.58, 23.56], [-4.13, 4.77, 25.37], [-6.2, 5.97, 26.14], [-4.13, 4.77, 27.95], [-6.2, 5.97, 28.7], [-6.22, 3.58, 30.52], [-4.16, 4.76, 32.27], [-6.18, 5.98, 32.94], [-8.27, 4.77, 7.33], [-8.27, -4.77, 7.7], [-8.26, -7.15, 9.64], [-8.27, 4.77, 11.45], [-8.27, -4.77, 12.21], [-8.27, 4.77, 14.03], [-8.27, -4.77, 14.8], [0.0, 0.0, 16.6], [-8.27, 4.77, 18.4], [-8.27, -4.77, 19.18], [-8.27, 4.77, 20.99], [-8.27, -4.77, 21.76], [0.0, 0.0, 23.56], [-8.27, 4.77, 25.37], [-8.27, -4.77, 26.14], [-8.27, 4.77, 27.95], [-8.27, -4.77, 28.72], [-0.01, 0.01, 30.55], [-8.26, 4.8, 32.36], [-8.24, -4.73, 32.96], [-8.27, -2.39, 7.33], [-2.07, 5.97, 7.7], [-2.06, 3.58, 9.64], [-8.27, -2.39, 11.45], [-2.07, 5.97, 12.21], [-8.27, -2.39, 14.03], [-2.07, 5.97, 14.8], [-2.07, 3.58, 16.6], [-8.27, -2.39, 18.4], [-2.07, 5.97, 19.18], [-8.27, -2.39, 20.99], [-2.07, 5.97, 21.76], [-2.07, 3.58, 23.56], [-8.27, -2.39, 25.37], [-2.07, 5.97, 26.14], [-8.27, -2.39, 27.95], [-2.07, 5.96, 28.7], [-2.06, 3.57, 30.55], [-8.25, -2.36, 32.43], [-2.1, 5.94, 32.92], [-2.07, 8.35, 7.33], [-2.07, -1.19, 7.7], [-4.13, 7.16, 9.64], [-2.07, 8.35, 11.45], [-2.07, -1.19, 12.21], [-2.07, 8.35, 14.03], [-2.07, -1.19, 14.8], [-4.13, 7.16, 16.6], [-2.07, 8.35, 18.4], [-2.07, -1.19, 19.18], [-2.07, 8.35, 20.99], [-2.07, -1.19, 21.76], [-4.13, 7.16, 23.56], [-2.07, 8.35, 25.37], [-2.07, -1.19, 26.14], [-2.07, 8.35, 27.95], [-2.07, -1.19, 28.71], [-4.14, 7.16, 30.52], [-2.04, 8.33, 32.31], [-2.03, -1.23, 32.97], [-4.86, 4.69, 46.52], [-1.5, 3.58, 46.48], [-0.75, -0.06, 46.01], [-3.9, 6.36, 44.58], [-3.51, 3.12, 44.52], [-8.64, -4.88, 44.45], [-9.03, 3.93, 43.06], [-2.75, 5.03, 42.58], [-2.17, 1.58, 42.51], [-0.58, -0.32, 39.74], [-4.78, 4.64, 39.68], [-1.28, 3.3, 39.19], [-7.88, -5.78, 37.81], [-6.67, 4.27, 37.68], [-3.64, 3.35, 37.65], [-2.01, 1.4, 36.35], [-8.81, 3.59, 35.84], [-2.68, 5.02, 35.69], [-7.62, 2.3, 46.52], [-4.25, 1.2, 46.48], [-3.51, -2.45, 46.01], [-6.65, 3.97, 44.58], [-6.27, 0.74, 44.52], [-3.13, -0.11, 44.45], [-3.52, 8.71, 43.06], [-5.51, 2.65, 42.58], [-4.93, -0.81, 42.51], [-3.33, -2.68, 39.74], [-7.61, 2.27, 39.55], [-4.07, 0.97, 39.17], [-2.44, -0.97, 37.82], [-9.77, 1.6, 37.71], [-6.45, 0.93, 37.6], [-4.8, -0.97, 36.21], [-3.42, 8.52, 35.71], [-5.42, 2.62, 35.69], [-2.11, 7.07, 46.52], [-7.01, -1.19, 46.48], [-6.26, -4.84, 46.01], [-9.41, 1.59, 44.58], [-9.02, -1.65, 44.52], [-5.88, -2.49, 44.45], [-6.27, 6.32, 43.06], [-8.27, 0.26, 42.58], [-7.68, -3.2, 42.51], [-6.05, -5.04, 39.71], [-2.07, 6.95, 39.71], [-6.79, -1.42, 39.18], [-5.15, -3.32, 37.77], [-4.05, 6.56, 37.68], [-9.18, -1.51, 37.68], [-7.53, -3.41, 36.24], [-6.1, 6.14, 35.71], [-8.28, 0.18, 35.7]], "largest_force_eV_per_A": 0.055}, "notes_on_the_results": {"warnings": ["The Fermi level has reached r²SCAN's own valence band, whose carriers hold it back, so the barriers are less sure. The edges are read just behind the relaxed atoms.", "A negative barrier's size isn't reliable, since the edges were corrected after the charge had settled, and the k-mesh misses the band's extremum. It means that there is little or no barrier, and that the other is about the gap."]}, "run_times": ["structure search with the learned potential PET-MAD and D3 (194 atoms): 228 s on 16 vCPUs (AMD EPYC).", "r²SCAN+rVV10 potentials and edges of a bulk crystal in our DFT code (5 atoms): 8 s on 16 vCPUs (Intel Xeon).", "HSE06 band edges of a bulk crystal in our DFT code (5 atoms): 12 s on 16 vCPUs (Intel Xeon).", "r²SCAN+rVV10 relaxation of a slab in our DFT code, 3 runs (54 to 194 atoms): 70 to 1,048 s each on 16 vCPUs (AMD EPYC, Intel Xeon).", "r²SCAN+rVV10 single point of a slab in our DFT code (194 atoms): 768 s on 60 vCPUs (Intel Xeon).", "r²SCAN+rVV10 single point of a slab in our DFT code, 2 runs (54 to 140 atoms): 67 to 346 s each on 16 vCPUs (AMD EPYC)."]}